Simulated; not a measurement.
{"formula": "Cs6VP4", "space_group": "P6_3mc", "property": "magnetic ground state among collinear orders", "method": {"name": "r²SCAN+rVV10", "program": "dft", "known_error": "On metals of V to Ni other than oxides and halides in our tests, it told rightly whether a magnet has a net moment or is an antiferromagnet in 82 of 96, made strong magnets' net moments 14% too large on average, and gave moments to 13 of 22 that have no magnetic order. Its competing phases and elements may have used any of our builds. Put on one zero, their energies agreed within 0.13 meV per atom in nine of ten, but about one magnetic run in fifty ended in another state."}, "notes": ["The moments are spins alone, and a site's is that within a sphere whose radius is about 0.4 of its atom's shortest bond.", "A label such as P1 counts that element's sites, in the structure's order.", "Moments that are too large can reverse the polarisation's sign, as they do in iron.", "In our tests, without rVV10, r²SCAN made most magnetic metals' net moments too large, a few by over half. A weak moment can be several times too large, and even a large one may not be real."], "caution": "Some of these results are doubtful; see the notes after them.", "values": {"magnetic_order": "ferromagnetic", "kind_of_order_is_decided_in_this_method": false, "net_moment_μB_per_formula_unit": 0.95, "magnetisation_T": 0.026, "site_moments_μB": {"V": -0.22, "P1": 0.08, "P2": 0.13}, "spin_polarisation_at_fermi_level_percent": -85, "list_of_orders": [{"order": "parallel spins", "energy_meV_per_magnetic_atom": 0}, {"order": "spins opposed in 1/3 of the V–V pairs at 7.50 Å", "energy_meV_per_magnetic_atom": 1.2}, {"order": "spins opposed in half of the V–V pairs at 7.50 Å", "energy_meV_per_magnetic_atom": 5.3}, {"order": "spins opposed in 2/3 of the V–V pairs at 7.50 Å", "energy_meV_per_magnetic_atom": 5.4}]}, "structure": {"cell": {"a": 10.584, "c": 8.681}, "sites": [["Cs", "6c", 0.1439, 0.8561, 0], ["Cs", "6c", 0.4628, 0.5372, 0.3112], ["V", "2b", "1/3", "2/3", 0.7116], ["P", "2b", "1/3", "2/3", 0.9717], ["P", "6c", 0.2151, 0.7849, 0.6283]], "relaxed_in": "r²SCAN+rVV10", "starting_structure": "a guess, made by putting other elements into a known structure and scaling its cell"}, "ground_state": {"method": "r²SCAN+rVV10", "program": "dft", "energy_above_hull_meV_per_atom": 15}, "notes_on_the_results": {"notes": ["By their coarse meshes of k-points, the list's energies can be several meV off.", "The polarisation is averaged over about 0.1 eV, and is negative since it favours the minority spin.", "The magnetic order is undecided, since the lowest states are too close to rank with confidence. One of them has opposed spins and no net moment, and the values are for another. DFT often gives a metal weak moments that the real one lacks, so this one's may not be real.", "This is the lowest state found from six collinear starts. The list's distances and energies, per V, are from rougher runs with fewer k-points, on the structure relaxed from parallel spins. With the two compared states relaxed and with the full k-points, the best other state lies 1.2 meV per V higher. Most of the moment lies outside the spheres of the atoms that count as magnetic, so these energies aren't couplings between those atoms' spins. The list leaves out the state without moments, which lies at +17.5.", "The ground state's Fermi level lies about 0.5 eV below a gap of about 0.4 eV, with 2 holes between them for every 22 atoms. The majority spin has a gap of 0.89 eV, with the Fermi level within 0.05 eV of its lower edge."]}}